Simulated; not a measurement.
{"formula": "Sc3CuSn3", "space_group": "C2/m", "property": "orbital make-up of the electronic states", "method": {"name": "r²SCAN, with Löwdin's projections of the states", "program": "our DFT code", "known_error": "In our tests on 61 crystals, our DFT code and VASP agreed within 0.05 eV on a centre and 1 point on a share nine times in ten, but another choice of orbitals often changes a share by 10 to 60% of itself, and typically moves a centre by 0.1 eV, or by 0.3 for an early metal's d and 0.7 for a metal's p."}, "notes": ["Our DFT code projects the states on free atoms' orbitals, made orthogonal by Löwdin's method, and our own script averages over energy, so counts and shares are approximate.", "A shell's centre is the mean energy of the middle 80% of its filled states, over all its element's atoms, and its marks are the means around their 10% and 90% points. Its count includes its share of the bonds, so a formally empty shell has one too.", "Energies are from the Fermi level, and states are counted down to −12 eV, or −17 for Sc 3d, Sn 5s and Sn 5p. A shell may have gaps between its marks, so its centre is a mean and needn't be a level. Weight in a distant band can pull a mark far out, and the centre too.", "Densities of states are of both spins, and are converged to about 5%, except beside narrow peaks and in dips. Those at the Fermi level are averaged over about 0.1 eV, so beside a steep edge they take in its tail.", "The rest of the states lies in shells that aren't named, such as most elements' outer s, or in no orbital, as between the atoms. Most metals' empty p shells aren't projected on, so their neighbours' counts and shares take in part of that weight.", "The d shell of Sc is wide enough to take in part of the neighbours' states, so its weight in the filled states and at the Fermi level can be too high.", "These states are calculated without spin–orbit coupling, which would split Sn 5p."], "caution": "The crystal's structure or ground state is in some doubt; see the notes after the results.", "values": {"filled_shells": {"Sc 3d": {"electrons_per_atom": 1.9, "centre_eV": -1.66, "lower_mark_eV": -5.4, "upper_mark_eV": -0.2}, "Cu 3d": {"electrons_per_atom": 9.7, "centre_eV": -3.59, "lower_mark_eV": -4.2, "upper_mark_eV": -2.7}, "Sn 5s": {"electrons_per_atom": 1.4, "centre_eV": -7.87, "lower_mark_eV": -9.7, "upper_mark_eV": -4.0}, "Sn 5p": {"electrons_per_atom": 3.2, "centre_eV": -2.84, "lower_mark_eV": -5.9, "upper_mark_eV": -0.9}}, "states_at_the_fermi_level_per_eV_per_atom": 0.58, "mean_states_per_eV_per_atom_in_ranges_from_the_fermi_level": {"−1.5 to 0 eV": 0.51, "−0.3 to 0 eV": 0.49, "0 to 0.3 eV": 0.65, "0 to 1.5 eV": 0.63}, "shares_at_the_fermi_level_percent": {"Sc 3d": 71, "Sn 5p": 17, "Cu 3d": 3, "Sn 5s": 1, "the rest": 9}, "states_at_the_fermi_level_per_eV_per_atom_of_its_element": {"Sc 3d": 0.95, "Cu 3d": 0.1, "Sn 5s": 0.014, "Sn 5p": 0.23}}, "structure": {"cell": {"a": 10.665, "b": 4.265, "c": 14.117, "beta": 108.45}, "sites": [["Sc", "4i", 0.0291, 0, 0.3843], ["Sc", "4i", 0.0932, 0, 0.9212], ["Sc", "4i", 0.2288, 0, 0.2301], ["Cu", "4i", 0.2744, 0, 0.6165], ["Sn", "4i", 0.3542, 0, 0.4514], ["Sn", "4i", 0.365, 0, 0.9237], ["Sn", "4i", 0.4907, 0, 0.7661]], "relaxed_in": "r²SCAN", "starting_structure": "a guess, made by putting other elements into a known structure and scaling its cell"}, "ground_state": {"method": "r²SCAN", "program": "our DFT code", "energy_above_hull_meV_per_atom": 83, "magnetic_order": "ferromagnetic", "kind_of_order_is_decided_in_this_method": false}, "notes_on_the_results": {"notes": ["Within 1.5 eV of the Fermi level the density of states, per eV and atom and averaged over about 0.1 eV, is highest (0.88) at the upper end of that range. Within 1.5 eV of the Fermi level it is lowest (0.35) at −1.15 eV.", "The remaining notes are on the crystal's structure and ground state.", "The magnetic order is undecided, since the lowest states are too close to rank with confidence. DFT often gives a metal weak moments that the real one lacks, so this one's may not be real."]}, "run_times": {"this_property": ["Our DFT code, r²SCAN single point with density of states (14 atoms, 9×9×9 k-mesh, 17×17×17 k-mesh for the density of states, spin-polarised): 14 min on 16 vCPUs (Intel Xeon)."]}}